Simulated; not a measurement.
{"property": "how strain changes a point defect's energies", "host": "silicon", "formula": "Si", "defect": "Al on a site of Si paired with a vacancy of Si", "symbol": "Al_Si–v_Si", "method": "Plane-wave PAW DFT, in a supercell of 256 sites with one k-point away from Γ, Gaussian smearing of 0.01 eV and no symmetry, at 0 K and without vibrations, dispersion or spin–orbit coupling. Each charge starts from its own lowest site, structure and spin, which a search of many sites, rebonded shapes and random moves had found in r²SCAN and HSE06, without strain and with an older build. Other low shapes or spins were tried again here, and any that came lower was taken. HSE06 relaxed the atoms to 0.005 eV/Å without strain, and to 0.01 at each strain of the series. DD-r²SCAN, r²SCAN and HSEsol each moved the atoms again, without strain. Each method has its own lattice and elastic constants, and its cutoff's middle is 390 eV in HSE06, 450 eV in DD-r²SCAN, 450 eV in r²SCAN and 570 eV in HSEsol. DD-r²SCAN is a dielectric-dependent global hybrid on r²SCAN, whose 8.5% of exact exchange is the inverse of r²SCAN's optical permittivity. G₀W₀ gives only the slope of the host's gap, on r²SCAN's orbitals and lattice and among 6×6×6 k-points, and warned that its gap or screening isn't converged. Each relaxed cell was searched for lower electronic states, with an open shell's net spin held. A strained one starts from the unstrained structure and magnetic order, so another form may come lower under strain. Dipoles come from the stress less the perfect supercell's, averaged over the defect's own symmetry. Charged formation energies have Kumagai and Oba's correction, with r²SCAN's static permittivity and its slope in the strain. Their dipoles take the band edge's own slope, in place of the program's estimated offset.", "known_error": "Against measurements, and as a share of their mean size, HSE06 missed the volumes of 12 dopants in Si, Ge, GaAs and diamond by 20% on average, the pressure shifts of 16 levels in Si, Ge, GaAs and InP by 19%, and the traceless dipoles of 6 defects in Si and diamond by 26%, with every clear sign right. Most of those levels' shifts are largely the band's own. No other host was checked, and so no oxide or nitride.", "definitions": "Strain and stress are positive in tension. The conventional cell's a lies along x and its b in the plane of x and y, and tensors are listed as xx, yy, zz, yz, xz and xy. The elastic dipole is minus the formation energy's slope in the strain, with the atoms' chemical potentials fixed. The relaxation volume is that energy's slope in the pressure, where 1 Å³ is 6.24 meV/GPa. It's the crystal's change of volume at a fixed number of sites. An atom's listed neighbours are only its nearest, and may leave out bonds that are over about a tenth longer. So these volumes and the series leave out the new site that a vacancy's atom may take elsewhere, which its formation volume and enthalpy would include. A charged defect's values depend on where its electrons go, and have the Fermi level tied to the valence band's top unless they name the conduction band. Where a strain splits either edge, dipoles and slopes take its mean, while the series takes the highest valence state and the lowest conduction one. Under biaxial strain the crystal is a film on the named plane with a free face, and under uniaxial stress a bar along the named direction with free sides, both by linear elasticity. Slopes are for the printed orientation under each equivalent plane or direction. The series takes at each sign the one that lowers the energy most, as if the defect could turn. Each charge is oriented and turned by itself, so the difference of two charges' printed slopes needn't be a level's.", "notes": ["At the charge -1: Another spin lay close in the search, so the spin is uncertain.", "By the search it can also take the charge -2, at which it wasn't strained.", "DD-r²SCAN has no value for the charge +1, since an atom moved 0.84 Å from HSE06's structure.", "r²SCAN has no value for the charge +1, since an atom moved 0.85 Å from HSE06's structure.", "HSEsol has no value for the charge +1, since an atom moved 0.84 Å from HSE06's structure.", "At a volume change of -1.5% in HSE06, the charge +1 may have changed its form, as an atom moved 0.83 Å.", "At a biaxial strain of -2% in HSE06, the charge +1 may have changed its form, as an atom moved 0.85 Å.", "At a biaxial strain of -1% in HSE06, the charge +1 may have changed its form, as an atom moved 0.85 Å.", "At a biaxial strain of +2% in HSE06, the charge +1 may have changed its form, as an atom moved 0.38 Å.", "At a uniaxial strain of -1% in HSE06, the charge +1 may have changed its form, as an atom moved 0.35 Å.", "DD-r²SCAN has no value for the charge 0, since an atom moved 0.40 Å from HSE06's structure.", "r²SCAN has no value for the charge 0, since an atom moved 0.39 Å from HSE06's structure.", "HSEsol has no value for the charge 0, since an atom moved 0.40 Å from HSE06's structure.", "At a volume change of -1.5% in HSE06, the charge 0 may have changed its form, as an atom moved 0.39 Å.", "At a volume change of +1.5% in HSE06, the charge 0 may have changed its form, as an atom moved 0.54 Å.", "At a biaxial strain of +1% in HSE06, the charge 0 may have changed its form, as an atom moved 0.49 Å.", "At a biaxial strain of +2% in HSE06, the charge 0 may have changed its form, as an atom moved 0.77 Å.", "At a uniaxial strain of -1% in HSE06, the charge 0 may have changed its form, as an atom moved 0.40 Å.", "At a biaxial strain of +2% in HSE06, the charge -1 may have changed its form, as an atom moved 0.39 Å.", "In HSE06 the relaxation volume of the charge +1 is -10.4 Å³ by the energies at the two pressures, against -7.8 by the stress, so it's unsure or changes quickly with the volume."], "host_crystal": {"space_group": "Fd-3m", "a_b_c_Å": {"HSE06": [5.439, 5.439, 5.439], "DD-r²SCAN": [5.438, 5.438, 5.438], "r²SCAN": [5.444, 5.444, 5.444], "HSEsol": [5.415, 5.415, 5.415]}, "volume_per_atom_Å3": {"HSE06": 20.11, "DD-r²SCAN": 20.1, "r²SCAN": 20.17, "HSEsol": 19.85}, "bulk_modulus_GPa": {"HSE06": 98, "DD-r²SCAN": 99, "r²SCAN": 97, "HSEsol": 101}, "elastic_constants_in_HSE06_GPa": {"C11": 169, "C12": 63, "C44": 81}, "band_gap_eV": {"HSE06": 1.14, "DD-r²SCAN": 1.13, "r²SCAN": 0.77, "HSEsol": 1.04}, "gap_under_pressure_meV_per_GPa": {"HSE06": -17.8, "DD-r²SCAN": -17.0, "r²SCAN": -17.7, "HSEsol": -17.0, "G₀W₀": -15.4}, "dipole_to_add_per_unit_charge_for_the_conduction_band_in_HSE06_eV": [-1.7, -1.7, -1.7, 0.0, 0.0, 0.0]}, "states": [{"charge": 1, "net_spin_μB": 0, "structure_in_HSE06": {"point_group_within_0.04_Å": "3m", "in_words": "One Al has 3 Si at 2.47 Å, and lies 0.33 Å from a site of Si, which in the perfect crystal has 4 neighbours at a mean 2.35 Å. A site of Si, which in the perfect crystal has 4 neighbours at a mean 2.35 Å, is empty, with 1 Al at 2.02 Å and 3 Si at 2.31 Å from its middle.", "nearest_atoms_Å": ["Al -0.58 -0.58 -0.58", "Si 1.90 1.90 -0.78", "Si -0.78 1.90 1.90", "Si 1.90 -0.78 1.90", "Si 0.65 -2.10 -2.10", "Si -2.10 0.65 -2.10", "Si -2.10 -2.10 0.65"]}, "Bader_charges_and_volumes_in_HSE06": "Al +1.56 e and 13.2 Å³", "elastic_dipole_eV": {"HSE06": [-4.8, -4.8, -4.8, -1.7, -1.7, -1.7]}, "relaxation_volume_Å3": {"HSE06": -7.8}, "relaxation_volume_with_the_Fermi_level_at_the_conduction_band_Å3": {"HSE06": -10.6}, "slopes_of_the_formation_energy": {"meV_per_%_of_biaxial_strain": {"(0 0 1), (0 1 0), (1 0 0)": {"HSE06": 60}}, "meV_per_%_of_strain_under_uniaxial_stress": {"[1 1 0], [0 1 1], [1 0 1]": {"HSE06": 46}, "[1 -1 0], [1 0 -1], [0 1 -1]": {"HSE06": 10}}}}, {"charge": 0, "net_spin_μB": 1, "structure_in_HSE06": {"point_group_within_0.04_Å": "m", "in_words": "One Al has 3 Si at 2.57 to 2.58 Å and 2 Si at 3.05 Å, and lies 0.78 Å from a site of Si, which in the perfect crystal has 4 neighbours at a mean 2.35 Å. A site of Si, which in the perfect crystal has 4 neighbours at a mean 2.35 Å, is empty, with 1 Al at 1.57 Å and 3 Si at 2.20 to 2.26 Å from its middle. The largest moments, in μB, are 0.22 on Si and 0.22 on Si.", "nearest_atoms_Å": ["Al -0.45 -0.46 -0.46", "Si 1.64 -0.90 1.71", "Si 1.65 1.71 -0.91", "Si -0.91 1.73 1.73", "Si -2.14 -2.15 0.49", "Si -2.14 0.49 -2.15", "Si 0.50 -2.16 -2.16"]}, "Bader_charges_and_volumes_in_HSE06": "Al +1.44 e and 12.5 Å³", "elastic_dipole_eV": {"HSE06": [-12.0, -9.5, -9.5, -6.2, -3.0, -3.0]}, "relaxation_volume_Å3": {"HSE06": -16.8}, "slopes_of_the_formation_energy": {"meV_per_%_of_biaxial_strain": {"(0 0 1), (0 1 0)": {"HSE06": 144}, "(1 0 0)": {"HSE06": 100}}, "meV_per_%_of_strain_under_uniaxial_stress": {"[1 1 0], [1 0 1]": {"HSE06": 99}, "[1 -1 0], [1 0 -1]": {"HSE06": 36}, "[0 1 1]": {"HSE06": 113}, "[0 1 -1]": {"HSE06": -19}}}}, {"charge": -1, "net_spin_μB": 2, "structure_in_HSE06": {"point_group_within_0.04_Å": "3m", "in_words": "One Al has 3 Si at 2.64 Å and 3 Si at 2.87 to 2.88 Å, and lies 0.99 Å from a site of Si, which in the perfect crystal has 4 neighbours at a mean 2.35 Å. A site of Si, which in the perfect crystal has 4 neighbours at a mean 2.35 Å, is empty, with 1 Al at 1.36 Å and 3 Si at 2.19 Å from its middle. The largest moments, in μB, are 0.23 on Si, 0.23 on Si, 0.23 on Si and 0.10 on Si.", "nearest_atoms_Å": ["Al 0.39 0.39 0.39", "Si -1.60 0.98 -1.60", "Si 0.98 -1.60 -1.60", "Si -1.60 -1.60 0.98", "Si -0.42 2.17 2.17", "Si 2.17 2.17 -0.42", "Si 2.17 -0.42 2.17"]}, "Bader_charges_and_volumes_in_HSE06": "Al +1.55 e and 11.0 Å³", "elastic_dipole_eV": {"HSE06": [-12.3, -12.3, -12.3, -5.7, -5.7, -5.7], "DD-r²SCAN": [-12.3, -12.3, -12.3, -5.8, -5.8, -5.8], "r²SCAN": [-12.5, -12.5, -12.5, -5.7, -5.7, -5.7], "HSEsol": [-13.7, -13.7, -13.7, -5.6, -5.6, -5.6]}, "relaxation_volume_Å3": {"HSE06": -20.2, "DD-r²SCAN": -19.9, "r²SCAN": -20.7, "HSEsol": -21.7}, "relaxation_volume_with_the_Fermi_level_at_the_conduction_band_Å3": {"HSE06": -17.3, "DD-r²SCAN": -17.2, "r²SCAN": -17.8, "HSEsol": -19.0}, "slopes_of_the_formation_energy": {"meV_per_%_of_biaxial_strain": {"(0 0 1), (0 1 0), (1 0 0)": {"HSE06": 155, "DD-r²SCAN": 155, "r²SCAN": 158, "HSEsol": 169}}, "meV_per_%_of_strain_under_uniaxial_stress": {"[1 1 0], [0 1 1], [1 0 1]": {"HSE06": 133, "DD-r²SCAN": 134, "r²SCAN": 135, "HSEsol": 139}, "[1 -1 0], [1 0 -1], [0 1 -1]": {"HSE06": 12, "DD-r²SCAN": 11, "r²SCAN": 13, "HSEsol": 18}}}}], "levels": [{"transition": "(+1/0)", "above_the_valence_band_eV": {"HSE06": 0.23}, "growth_of_its_distance_from_the_valence_band_meV_per_GPa": {"HSE06": -56}, "growth_of_its_distance_from_the_conduction_band_meV_per_GPa": {"HSE06": 39}}, {"transition": "(0/-1)", "above_the_valence_band_eV": {"HSE06": 0.4}, "growth_of_its_distance_from_the_valence_band_meV_per_GPa": {"HSE06": -21}, "growth_of_its_distance_from_the_conduction_band_meV_per_GPa": {"HSE06": 3}}], "agreement_of_the_methods": "Each of the defect's volumes and slopes has 1 to 4 methods. Of the 5 that aren't close to zero, they agree on every sign, and their range is a median 9% of the largest size.", "series_in_HSE06": {"hydrostatic_pressure": {"volume_change_%": [-1.5, 0.0, 1.5], "pressure_GPa": [1.52, 0.0, -1.42], "band_gap_eV": [1.109, 1.136, 1.162], "charge_+1": {"change_in_formation_energy_meV": [-149, 0, 42], "the_same_at_the_conduction_band_meV": [-176, 0, 68], "mean_distance_from_Al_to_its_3_nearest_Si_Å": [2.76, 2.472, 2.441], "mean_distance_from_an_empty_site_of_Si_to_its_neighbours_Å": [1.945, 2.237, 2.358]}, "charge_0": {"change_in_formation_energy_meV": [-191, 0, 104], "mean_distance_from_Al_to_its_3_nearest_Si_Å": [2.741, 2.577, 2.465], "mean_distance_from_an_empty_site_of_Si_to_its_neighbours_Å": [1.926, 2.059, 2.248]}, "charge_-1": {"change_in_formation_energy_meV": [-203, 0, 160], "mean_distance_from_Al_to_its_6_nearest_Si_Å": [2.718, 2.759, 2.832], "mean_distance_from_an_empty_site_of_Si_to_its_neighbours_Å": [1.913, 1.979, 2.072]}, "(+1/0)_above_the_valence_band_eV": [0.189, 0.231, 0.292], "(0/-1)_above_the_valence_band_eV": [0.387, 0.399, 0.455]}, "biaxial_strain_on_(0 0 1)_unless_another_is_named": {"strain_%": [-2.0, -1.0, 0.0, 1.0, 2.0], "stress_GPa": [-3.92, -1.9, 0.0, 1.8, 3.49], "volume_change_per_unit_strain": 1.26, "band_gap_eV": [0.89, 1.015, 1.136, 0.965, 0.799], "rise_of_the_valence_top_beyond_its_mean_slope_meV": [97, 46, 0, 86, 169], "what_spin–orbit_coupling_would_add_to_that_rise_meV": [0, 0, 0, -14, -16], "charge_+1": {"change_in_formation_energy_meV": [-246, -85, 0, 112, 165], "the_same_at_the_conduction_band_meV": [-492, -206, 0, -59, -172], "mean_distance_from_Al_to_its_3_nearest_Si_Å": [2.749, 2.774, 2.472, 2.444, 2.436], "mean_distance_from_an_empty_site_of_Si_to_its_neighbours_Å": [1.926, 1.945, 2.237, 2.341, 2.415]}, "charge_0": {"plane": ["(0 0 1)", "(0 0 1)", null, "(1 0 0)", "(1 0 0)"], "change_in_formation_energy_meV": [-465, -200, 0, 53, 32], "mean_distance_from_Al_to_its_3_nearest_Si_Å": [2.556, 2.688, 2.577, 2.471, 2.441], "mean_distance_from_an_empty_site_of_Si_to_its_neighbours_Å": [1.977, 1.949, 2.059, 2.225, 2.328]}, "charge_-1": {"change_in_formation_energy_meV": [-488, -223, 0, 35, 8], "mean_distance_from_Al_to_its_6_nearest_Si_Å": [2.701, 2.723, 2.759, 2.829, 2.892], "mean_distance_from_an_empty_site_of_Si_to_its_neighbours_Å": [1.9, 1.918, 1.979, 2.068, 2.136]}, "(+1/0)_above_the_valence_band_eV": [0.011, 0.116, 0.231, 0.172, 0.097], "(0/-1)_above_the_valence_band_eV": [0.376, 0.376, 0.399, 0.38, 0.375]}, "uniaxial_stress_along_[1 1 0]_unless_another_is_named": {"strain_%": [-1.0, 0.0, 1.0], "stress_GPa": [-1.76, 0.0, 1.7], "volume_change_per_unit_strain": 0.59, "band_gap_eV": [1.027, 1.136, 1.048], "rise_of_the_valence_top_beyond_its_mean_slope_meV": [74, 0, 40], "what_spin–orbit_coupling_would_add_to_that_rise_meV": [-13, 0, -5], "charge_+1": {"direction": ["[1 1 0]", null, "[1 -1 0]"], "change_in_formation_energy_meV": [-5, 0, 36], "the_same_at_the_conduction_band_meV": [-114, 0, -52], "mean_distance_from_Al_to_its_3_nearest_Si_Å": [2.55, 2.472, 2.469], "mean_distance_from_an_empty_site_of_Si_to_its_neighbours_Å": [2.124, 2.237, 2.277]}, "charge_0": {"direction": ["[0 1 1]", null, "[0 1 -1]"], "change_in_formation_energy_meV": [-133, 0, -27], "mean_distance_from_Al_to_its_3_nearest_Si_Å": [2.758, 2.577, 2.54], "mean_distance_from_an_empty_site_of_Si_to_its_neighbours_Å": [1.942, 2.059, 2.116]}, "charge_-1": {"direction": ["[1 1 0]", null, "[1 -1 0]"], "change_in_formation_energy_meV": [-217, 0, -34], "mean_distance_from_Al_to_its_6_nearest_Si_Å": [2.737, 2.759, 2.777], "mean_distance_from_an_empty_site_of_Si_to_its_neighbours_Å": [1.946, 1.979, 2.008]}, "(+1/0)_above_the_valence_band_eV": [0.102, 0.231, 0.168], "(0/-1)_above_the_valence_band_eV": [0.315, 0.399, 0.391]}}, "run_times": ["r²SCAN relaxation and search for lower states of the perfect supercell, in the DFT code (256 atoms): 158 s on 16 vCPUs (AMD EPYC).", "r²SCAN relaxation, in the DFT code, 6 runs (255 atoms): 232 to 734 s each on 8 vCPUs (Intel Xeon).", "HSE06 relaxation and search for lower states of the perfect supercell, in the DFT code (256 atoms): 30 s on one H200.", "HSE06 relaxation and search for lower states, in the DFT code, 3 runs (255 atoms): 1,327 to 3,227 s each on 16 vCPUs (AMD EPYC).", "HSE06 relaxations and searches for lower states under strain of the perfect supercell, in the DFT code, 2 runs (256 atoms): 59 to 105 s each on one H100.", "HSE06 relaxations and searches for lower states under strain of the perfect supercell, in the DFT code, 5 runs (256 atoms): 60 to 110 s each on one H200.", "HSE06 relaxations and searches for lower states under strain, in the DFT code, 3 runs (255 atoms): 10,580 to 17,842 s each on 16 vCPUs (AMD EPYC, Intel Xeon 6975P-C).", "HSE06 relaxation and search for lower states, in the DFT code (255 atoms): 102 s on one H100.", "HSE06 relaxation, in the DFT code (255 atoms): 1,910 s on 16 vCPUs (Intel Xeon).", "HSE06 relaxation, in the DFT code (255 atoms): 2,134 s on 8 vCPUs (Intel Xeon).", "DD-r²SCAN relaxation and search for lower states of the perfect supercell, in the DFT code (256 atoms): 47 s on one H200.", "DD-r²SCAN relaxation and search for lower states, in the DFT code, 3 runs (255 atoms): 80 to 98 s each on one H100.", "r²SCAN relaxation and search for lower states, in the DFT code, 3 runs (255 atoms): 295 to 413 s each on 16 vCPUs (AMD EPYC).", "HSEsol relaxation and search for lower states of the perfect supercell, in the DFT code (256 atoms): 53 s on one H200.", "HSEsol relaxation and search for lower states, in the DFT code, 3 runs (255 atoms): 75 to 104 s each on one H100."]}